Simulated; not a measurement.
{"material": "amorphous Si₇₀Ta₂₅Al₅ oxide", "family": "silicate, aluminate and oxynitride glasses", "design": {"Al": 5, "Mg": 0, "Sr": 0, "La": 0, "Y": 0, "Sc": 0, "Ta": 25, "Ti": 0, "nitrogen": 0}, "nominal_atomic_percent": {"Si": 22.58, "Ta": 8.06, "Al": 1.61, "O": 67.74}, "method": "One small cell of this glass, which a learned potential quenched from the melt. r²SCAN in the DFT code relaxed the atoms without spin, in a cell whose volume the potential had set, and HSE06 was run on the result. A gap lies between a cell's highest filled and lowest empty levels at Γ, so tail and defect states count. The formation energy is from the elements' crystals and O₂ and N₂ molecules, with no correction. The quench is many orders of magnitude faster than any real melt's, and the glass has no hydrogen or pores, so a deposited film may be denser or lighter. This composition may crystallise or unmix when it is really melted.", "check_against_measurements": "None of these values has been checked against measurements.", "atoms_in_the_cell": {"Al": 1, "O": 55, "Si": 18, "Ta": 7}, "shows_crystalline_order": false, "formation_energy_ev_per_atom": -2.918, "r2scan_gap_ev": 3.815, "hse06_gap_ev": 4.976, "relaxation": {"converged": true, "steps": 9, "energy_change_ev": -0.202, "largest_force_left_ev_per_angstrom": 0.046}, "structure_from_the_learned_potential": {"cubic_cell_side_angstrom": 10.877, "positions_angstrom": {"Al": [[3.46, 5.644, 6.903]], "O": [[3.151, 3.124, 9.95], [8.758, 8.414, 4.723], [3.314, 6.738, 8.25], [4.035, 10.368, 8.147], [3.457, 0.37, 5.608], [0.154, 2.222, 2.969], [7.284, 8.56, 9.71], [9.101, 2.129, 6.307], [2.799, 8.759, 9.897], [9.261, 10.728, 3.225], [0.876, 7.94, 8.482], [5.013, 1.951, 0.488], [0.86, 8.655, 1.431], [2.598, 1.649, 7.798], [4.486, 6.126, 2.875], [9.722, 1.88, 0.61], [10.775, 3.942, 5.123], [4.659, 4.586, 0.809], [1.771, 6.29, 10.356], [7.338, 4.993, 8.101], [8.493, 6.977, 6.87], [1.803, 5.012, 6.712], [0.718, 2.103, 9.591], [4.42, 7.313, 0.443], [10.065, 4.954, 7.457], [7.401, 0.354, 10.514], [1.599, 10.177, 7.177], [10.166, 6.895, 0.229], [9.544, 9.531, 0.125], [6.558, 9.512, 1.643], [2.709, 2.419, 3.435], [10.263, 4.174, 10.34], [0.27, 9.076, 3.93], [2.308, 10.309, 2.927], [1.753, 4.007, 1.185], [6.762, 2.556, 7.447], [2.508, 7.729, 3.368], [5.707, 3.665, 9.534], [8.268, 4.585, 5.673], [4.8, 4.502, 7.193], [10.289, 8.936, 6.608], [2.247, 5.123, 3.882], [6.566, 6.594, 1.197], [3.794, 6.533, 5.428], [10.721, 6.567, 5.506], [7.954, 0.201, 7.858], [4.931, 9.988, 10.696], [2.734, 0.52, 10.179], [7.403, 1.503, 1.999], [9.016, 2.309, 8.947], [10.791, 5.147, 2.313], [10.3, 10.229, 8.761], [8.701, 2.843, 3.782], [9.273, 8.234, 2.268], [4.942, 0.525, 2.803]], "Si": [[9.206, 3.334, 5.216], [2.287, 1.884, 9.386], [8.509, 5.377, 7.088], [9.587, 7.692, 5.914], [2.935, 0.197, 7.148], [0.305, 5.158, 6.239], [9.558, 9.152, 3.546], [2.238, 7.385, 9.221], [1.503, 8.881, 2.908], [3.623, 10.112, 9.727], [4.997, 6.051, 1.361], [6.064, 3.951, 7.993], [3.28, 6.398, 3.936], [10.137, 2.571, 10.065], [10.194, 8.324, 0.947], [0.369, 9.334, 7.817], [4.603, 3.351, 10.64], [8.191, 1.792, 7.633]], "Ta": [[6.102, 0.533, 1.109], [9.283, 1.577, 2.461], [0.425, 5.348, 0.458], [1.228, 3.817, 2.964], [3.377, 0.737, 3.729], [6.113, 8.285, 0.333], [8.462, 10.093, 9.485]]}}, "structure_relaxed_by_dft": {"cubic_cell_side_angstrom": 10.877, "positions_angstrom": {"Al": [[3.438, 5.642, 6.904]], "O": [[3.188, 3.131, 9.927], [8.772, 8.445, 4.749], [3.27, 6.726, 8.266], [4.047, 10.369, 8.158], [3.437, 0.348, 5.627], [0.168, 2.198, 2.868], [7.234, 8.611, 9.64], [9.068, 2.152, 6.296], [2.801, 8.772, 9.902], [9.332, 10.703, 3.195], [0.846, 7.945, 8.554], [5.066, 2.013, 0.5], [0.831, 8.654, 1.414], [2.606, 1.652, 7.81], [4.603, 6.166, 2.912], [9.684, 1.827, 0.581], [10.753, 3.946, 5.095], [4.619, 4.643, 0.801], [1.777, 6.297, 10.406], [7.312, 5.036, 8.069], [8.483, 6.993, 6.861], [1.782, 4.996, 6.694], [0.737, 2.102, 9.625], [4.441, 7.393, 0.53], [10.025, 4.935, 7.421], [7.378, 0.386, 10.525], [1.601, 10.17, 7.252], [10.142, 6.875, 0.242], [9.439, 9.479, 0.128], [6.582, 9.513, 1.661], [2.691, 2.339, 3.433], [10.246, 4.159, 10.358], [0.297, 9.019, 3.931], [2.315, 10.27, 2.939], [1.753, 3.971, 1.141], [6.75, 2.583, 7.462], [2.509, 7.662, 3.294], [5.732, 3.728, 9.549], [8.23, 4.595, 5.633], [4.777, 4.504, 7.193], [10.292, 8.941, 6.653], [2.362, 5.073, 3.764], [6.599, 6.604, 1.119], [3.755, 6.541, 5.426], [10.713, 6.571, 5.533], [7.93, 0.226, 7.868], [4.959, 9.996, 10.698], [2.762, 0.524, 10.187], [7.392, 1.476, 2.027], [9.033, 2.302, 8.928], [10.832, 5.139, 2.315], [10.273, 10.247, 8.805], [8.721, 2.792, 3.768], [9.28, 8.195, 2.294], [4.927, 0.504, 2.806]], "Si": [[9.185, 3.354, 5.203], [2.311, 1.882, 9.4], [8.481, 5.392, 7.048], [9.6, 7.707, 5.934], [2.937, 0.19, 7.179], [0.287, 5.147, 6.233], [9.591, 9.126, 3.559], [2.228, 7.392, 9.254], [1.513, 8.838, 2.882], [3.644, 10.111, 9.73], [5.031, 6.094, 1.365], [6.054, 3.983, 7.988], [3.335, 6.383, 3.915], [10.135, 2.552, 10.066], [10.163, 8.32, 0.95], [0.355, 9.344, 7.88], [4.621, 3.399, 10.637], [8.17, 1.812, 7.621]], "Ta": [[6.088, 0.559, 1.143], [9.314, 1.552, 2.455], [0.404, 5.355, 0.447], [1.262, 3.81, 2.903], [3.367, 0.689, 3.754], [6.15, 8.315, 0.344], [8.41, 10.118, 9.479]]}}, "run_times": ["a learned potential's quench at 7 K/ps in LAMMPS, 4 melts to a run, 4 runs (397 to 403 atoms): 2,858 to 3,637 s each on 4 vCPUs (AMD EPYC).", "a learned potential's quench of 6 small cells in LAMMPS (81 atoms): 320 s on 4 vCPUs (AMD EPYC).", "r²SCAN relaxation, 6 runs (80 to 81 atoms): 40 to 104 s each on 16 vCPUs (Intel Xeon).", "r²SCAN single point, 6 runs (80 to 81 atoms): 9 to 24 s each on 16 vCPUs (Intel Xeon).", "HSE06 single point, 6 runs (80 to 81 atoms): 24 to 30 s each on 16 vCPUs (Intel Xeon)."]}